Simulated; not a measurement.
{"formula": "CuAl5Se8", "space_group": "C2", "property": "band gap", "method": {"name": "HSE06, without phonons or spin–orbit coupling, but for the values that name the coupling", "program": "dft", "known_error": "In our tests on 80 compounds of Cu or Ag, HSE06 missed the measured gap by 0.35 eV on average, and was usually too narrow."}, "notes": ["Coordinates of k are in the reciprocal axes of the conventional cell."], "values": {"band_gap_eV": 2.27, "gap_type": "direct", "valence_top_at": "Γ", "conduction_bottom_at": "Γ", "least_direct_gap_eV": 2.27, "band_gap_with_spin_orbit_eV": 2.25}, "structure": {"cell": {"a": 7.825, "b": 10.919, "c": 7.829, "beta": 90.22}, "sites": [["Cu", "2a", 0, 0, 0], ["Al", "2a", 0, 0.5138, 0], ["Al", "2b", 0, 0.502, 0.5], ["Al", "2b", 0, 0.9884, 0.5], ["Al", "4c", 0.2379, 0.7514, 0.2439], ["Se", "4c", 0.0023, 0.3729, 0.2481], ["Se", "4c", 0.0131, 0.8698, 0.7503], ["Se", "4c", 0.2462, 0.1287, 0.4942], ["Se", "4c", 0.2479, 0.1322, 0.0074]], "relaxed_in": "r²SCAN", "starting_structure": "a guess, made by putting other elements into another crystal's structure, and relaxing or resizing it with learned potentials"}, "ground_state": {"method": "r²SCAN", "program": "dft", "energy_above_hull_meV_per_atom": 0, "band_gap_eV": 1.6, "magnetic_order": "none"}, "notes_on_the_results": {"notes": ["The valence bands are as high at the zone-boundary point k = (0, 0, 0.5), to within 0.01 eV.", "The gap with spin–orbit coupling is HSE06's, less the 0.02 eV that the coupling takes from the gap in r²SCAN on this structure."]}, "run_times": {"this_property": ["HSE06 single point with band energies (14 atoms, 30 k-points, bands at 5 k-points): 50 s on 16 vCPUs (AMD EPYC).", "r²SCAN+SOC single point with band energies (14 atoms, 30 k-points, with a search for the band edges over many further k-points): 71 s on 16 vCPUs (AMD EPYC).", "Together these used 32 vCPU-minutes.", "Of these, the runs added for a study of the band edges with spin–orbit coupling (methods run: r²SCAN+SOC) used 19 vCPU-minutes.", "A calculation may also rest on runs that weren't added for it."]}}